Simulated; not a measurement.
{"series": "Ordered monolayers: R–NH₂ → RNH₂*; bare RuAl(110); 3.99 molecules per nm²", "what_changes": "the tail", "about": "These values are gathered from the members' own records, and the series may have further members that aren't given here. A pair of members is compared in the methods that have both. The methods disagree on it if two put it in opposite orders, each by more than any stated margin, and it's otherwise too close to tell if one is within that margin. Signs are counted likewise. A percentage is null where the mean size is within the margin. Agreement between methods doesn't show that they're right.", "quantities": [{"quantity": "the energy of the equation, per molecule, in eV", "methods_and_checks": ["Plane-wave PAW DFT in VASP 6.6.1, at 0 K with no vibrations. rev-vdW-DF2 relaxed the structures, and r²SCAN+rVV10, optB88-vdW and BEEF-vdW are single points on those. These calculations missed our marks against measured monolayers, as their changes of work function are off by 69 to 87%, mostly too negative, and their energies are unchecked. A second, harder search of 55 random layers found a packing over 0.1 eV lower for 3 of them, by up to 0.3 eV (16%). It moved their changes of work function, which depend strongly on the packing, by about 0.14 eV (12%) on average, and by up to 1.6 eV."], "members": [{"member": "R = butyl", "rev-vdW-DF2": -1.29, "r²SCAN+rVV10": -1.39, "optB88-vdW": -1.39, "BEEF-vdW": -0.85}, {"member": "R = phenyl", "note": "Not every molecule has a bond to the face, going by distances. A ring has leant over, and binds the metal through its own carbons, so its values are unlike an upright layer's, which in BEEF-vdW is often the lower.", "rev-vdW-DF2": -1.4, "r²SCAN+rVV10": -1.5, "optB88-vdW": -1.4, "BEEF-vdW": -0.81}, {"member": "R = octyl", "rev-vdW-DF2": -1.63, "r²SCAN+rVV10": -1.75, "optB88-vdW": -1.88, "BEEF-vdW": -1.09}, {"member": "R = dodecyl", "rev-vdW-DF2": -1.98, "r²SCAN+rVV10": -2.1, "optB88-vdW": -2.37, "BEEF-vdW": -1.33}, {"member": "R = octadecyl", "rev-vdW-DF2": -2.5, "r²SCAN+rVV10": -2.63, "optB88-vdW": -3.11, "BEEF-vdW": -1.7}], "agreement": {"margin": 0.1, "all methods": {"on_each_member's_sign": {"agree": 5, "disagree": 0}, "on_each_pair's_order": {"agree": 9, "disagree": 0, "too_close_to_tell": 1}}, "r²SCAN+rVV10 against rev-vdW-DF2": {"on_each_member's_sign": {"agree": 5, "disagree": 0}, "on_each_pair's_order": {"agree": 10, "disagree": 0}, "mean_difference": -0.114, "mean_absolute_difference_as_percent_of_the_mean_size": 6.5, "mean_absolute_difference_in_changes_between_members_as_percent_of_their_mean_size": 2.7}, "optB88-vdW against rev-vdW-DF2": {"on_each_member's_sign": {"agree": 5, "disagree": 0}, "on_each_pair's_order": {"agree": 9, "disagree": 0, "too_close_to_tell": 1}, "mean_difference": -0.27, "mean_absolute_difference_as_percent_of_the_mean_size": 15.3, "mean_absolute_difference_in_changes_between_members_as_percent_of_their_mean_size": 50.3}, "BEEF-vdW against rev-vdW-DF2": {"on_each_member's_sign": {"agree": 5, "disagree": 0}, "on_each_pair's_order": {"agree": 9, "disagree": 0, "too_close_to_tell": 1}, "mean_difference": 0.604, "mean_absolute_difference_as_percent_of_the_mean_size": 34.3, "mean_absolute_difference_in_changes_between_members_as_percent_of_their_mean_size": 27.7}}}, {"quantity": "the change of work function, in eV", "methods_and_checks": ["Plane-wave PAW DFT in VASP 6.6.1, at 0 K with no vibrations. rev-vdW-DF2 relaxed the structures, and r²SCAN+rVV10, optB88-vdW and BEEF-vdW are single points on those. These calculations missed our marks against measured monolayers, as their changes of work function are off by 69 to 87%, mostly too negative, and their energies are unchecked. A second, harder search of 55 random layers found a packing over 0.1 eV lower for 3 of them, by up to 0.3 eV (16%). It moved their changes of work function, which depend strongly on the packing, by about 0.14 eV (12%) on average, and by up to 1.6 eV."], "members": [{"member": "R = butyl", "rev-vdW-DF2": -2.59, "r²SCAN+rVV10": -2.67, "optB88-vdW": -2.59, "BEEF-vdW": -2.56}, {"member": "R = phenyl", "note": "Not every molecule has a bond to the face, going by distances. A ring has leant over, and binds the metal through its own carbons, so its values are unlike an upright layer's, which in BEEF-vdW is often the lower.", "rev-vdW-DF2": -2.14, "r²SCAN+rVV10": -2.22, "optB88-vdW": -2.13, "BEEF-vdW": -2.06}, {"member": "R = octyl", "rev-vdW-DF2": -2.61, "r²SCAN+rVV10": -2.67, "optB88-vdW": -2.6, "BEEF-vdW": -2.57}, {"member": "R = dodecyl", "rev-vdW-DF2": -2.6, "r²SCAN+rVV10": -2.68, "optB88-vdW": -2.6, "BEEF-vdW": -2.57}, {"member": "R = octadecyl", "rev-vdW-DF2": -2.6, "r²SCAN+rVV10": -2.67, "optB88-vdW": -2.59, "BEEF-vdW": -2.57}], "agreement": {"margin": 0.3, "all methods": {"on_each_member's_sign": {"agree": 5, "disagree": 0}, "on_each_pair's_order": {"agree": 4, "disagree": 0, "too_close_to_tell": 6}}, "r²SCAN+rVV10 against rev-vdW-DF2": {"on_each_member's_sign": {"agree": 5, "disagree": 0}, "on_each_pair's_order": {"agree": 4, "disagree": 0, "too_close_to_tell": 6}, "mean_difference": -0.074, "mean_absolute_difference_as_percent_of_the_mean_size": 3.0, "mean_absolute_difference_in_changes_between_members_as_percent_of_their_mean_size": null}, "optB88-vdW against rev-vdW-DF2": {"on_each_member's_sign": {"agree": 5, "disagree": 0}, "on_each_pair's_order": {"agree": 4, "disagree": 0, "too_close_to_tell": 6}, "mean_difference": 0.006, "mean_absolute_difference_as_percent_of_the_mean_size": 0.2, "mean_absolute_difference_in_changes_between_members_as_percent_of_their_mean_size": null}, "BEEF-vdW against rev-vdW-DF2": {"on_each_member's_sign": {"agree": 5, "disagree": 0}, "on_each_pair's_order": {"agree": 4, "disagree": 0, "too_close_to_tell": 6}, "mean_difference": 0.042, "mean_absolute_difference_as_percent_of_the_mean_size": 1.7, "mean_absolute_difference_in_changes_between_members_as_percent_of_their_mean_size": null}}}]}